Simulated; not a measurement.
{"formula": "Zr2Mn", "space_group": "C2/m", "property": "Bader charges", "method": {"name": "r²SCAN, with Bader's analysis of the density", "program": "our DFT code", "known_error": "In our tests on over 100 crystals, our DFT code's and VASP's mean charges of an element differed by 0.01 e in the median, and by about 0.3 e at most, in perchlorates, where our DFT code's match a calculation with all the electrons."}, "notes": ["Sites are numbered by element in the order of the structure's list, and are given only where an element's atoms differ by 0.05 e or more.", "A Bader charge is not an oxidation state: in a salt it's usually smaller, and in an alloy it also counts how the atoms share the space.", "Our own script averages the atoms' charges, and gives any maximum of the density on a bond between two like atoms of a non-metal or metalloid to those atoms.", "Electrons between the atoms, as in an electride, count as an atom's unless the density has a maximum there.", "The remaining notes are on the crystal's structure and ground state.", "r²SCAN can give a metal moments that are too large, or that the real one lacks, and can choose the wrong order.", "r²SCAN's large moments on Mn made several metals' volumes over 5% too large in our tests."], "caution": "The crystal's structure or ground state is in some doubt; see the notes after the results.", "structure": {"cell": {"a": 11.124, "b": 3.19, "c": 8.223, "beta": 121.85}, "sites": [["Zr", "4i", 0.0943, 0, 0.3559], ["Zr", "4i", 0.3527, 0, 0.9521], ["Mn", "4i", 0.3682, 0, 0.3342]], "relaxed_in": "r²SCAN", "starting_structure": "a guess, made by putting other elements into a known structure and scaling its cell"}, "values": {"mean_charges_e": {"Zr": 0.59, "Mn": -1.17}, "charges_of_unlike_sites_e": {"Zr1": 0.81, "Zr2": 0.36}, "mean_basin_volumes_Å3": {"Zr": 20.1, "Mn": 21.7}}, "ground_state": {"method": "r²SCAN", "program": "our DFT code", "energy_above_hull_meV_per_atom": 77, "magnetic_order": "antiferromagnetic"}, "notes_on_the_results": {"notes": ["The remaining notes are on the crystal's structure and ground state.", "Another structure of this formula, one built by analogy in space group Fd-3m, lies 24 meV per atom below the crystal."]}, "run_times": {"this_property": ["Our DFT code, r²SCAN single point with Bader charges (12 atoms, 400 k-points, spin-polarised): 25 s on 16 vCPUs (AMD EPYC)."]}}